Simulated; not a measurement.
{"formula": "ScCu5In7", "space_group": "Imm2", "property": "Bader charges", "method": {"name": "r²SCAN, with Bader's analysis of the density", "program": "our DFT code", "known_error": "In our tests on over 100 crystals, our DFT code's and VASP's mean charges of an element differed by 0.01 e in the median, and by about 0.3 e at most, in perchlorates, where our DFT code's match a calculation with all the electrons."}, "notes": ["Sites are numbered by element in the order of the structure's list, and are given only where an element's atoms differ by 0.05 e or more.", "A Bader charge is not an oxidation state: in a salt it's usually smaller, and in an alloy it also counts how the atoms share the space.", "Our own script averages the atoms' charges, and gives any maximum of the density on a bond between two like atoms of a non-metal or metalloid to those atoms.", "Electrons between the atoms, as in an electride, count as an atom's unless the density has a maximum there."], "structure": {"cell": {"a": 5.513, "b": 9.285, "c": 9.261}, "sites": [["Sc", "2a", 0, 0, 0], ["Cu", "2b", 0, 0.5, 0.253], ["Cu", "8e", 0.2428, 0.2449, 0.7496], ["In", "2a", 0, 0, 0.3451], ["In", "2a", 0, 0, 0.6657], ["In", "2b", 0, 0.5, 0.7353], ["In", "4d", 0, 0.3193, 0.4841], ["In", "4d", 0, 0.3302, 0.0118]], "relaxed_in": "r²SCAN", "starting_structure": "a guess, made by putting other elements into a known structure and scaling its cell"}, "values": {"mean_charges_e": {"Sc": 1.43, "Cu": -0.24, "In": -0.03}, "charges_of_unlike_sites_e": {"In1": -0.1, "In2": 0.03, "In3": -0.07, "In4": -0.07, "In5": 0.04}, "mean_basin_volumes_Å3": {"Sc": 13.8, "Cu": 14.8, "In": 21.3}}, "ground_state": {"method": "r²SCAN", "program": "our DFT code", "energy_above_hull_meV_per_atom": 92, "magnetic_order": "none"}, "run_times": {"this_property": ["Our DFT code, r²SCAN single point with Bader charges (13 atoms, 360 k-points): 25 s on 16 vCPUs (AMD EPYC)."]}}